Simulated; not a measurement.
{"formula": "CsBaPTe4", "space_group": "P2_1/m", "property": "Bader charges", "method": {"name": "r²SCAN+rVV10, with Bader's analysis of the density", "program": "our DFT code", "known_error": "In our tests on over 100 crystals, our DFT code's and VASP's mean charges of an element differed by 0.01 e in the median, and by about 0.3 e at most, in perchlorates, where our DFT code's match a calculation with all the electrons."}, "notes": ["Sites are numbered by element in the order of the structure's list, and are given only where an element's atoms differ by 0.05 e or more.", "A Bader charge is not an oxidation state: in a salt it's usually smaller, and in an alloy it also counts how the atoms share the space.", "Our own script averages the atoms' charges, and gives any maximum of the density on a bond between two like atoms of a non-metal or metalloid to those atoms.", "The values leave out spin–orbit coupling."], "caution": "The crystal's structure or ground state is in some doubt; see the notes after the results.", "structure": {"cell": {"a": 7.277, "b": 7.689, "c": 10.594, "beta": 109.81}, "sites": [["Cs", "2e", 0.1875, 0.25, 0.4108], ["Ba", "2e", 0.2905, 0.25, 0.9637], ["P", "2e", 0.6749, 0.25, 0.7898], ["Te", "2e", 0.8418, 0.25, 0.0357], ["Te", "2e", 0.9008, 0.25, 0.6652], ["Te", "4f", 0.4649, -0.0083, 0.7394]], "relaxed_in": "r²SCAN+rVV10", "starting_structure": "a guess, made by putting other elements into a known structure and scaling its cell"}, "values": {"mean_charges_e": {"Cs": 0.79, "Ba": 1.42, "P": -0.21, "Te": -0.5}, "charges_of_unlike_sites_e": {"Te1": -0.55, "Te2": -0.47, "Te3": -0.49}, "mean_basin_volumes_Å3": {"Cs": 40.5, "Ba": 29.1, "P": 19.6, "Te": 47.4}}, "ground_state": {"method": "r²SCAN+rVV10", "program": "our DFT code", "energy_above_hull_meV_per_atom": 60, "magnetic_order": "none"}, "notes_on_the_results": {"notes": ["The remaining notes are on the crystal's structure and ground state.", "In r²SCAN+rVV10, a gap as narrow as this crystal's is often half the real one, or less."]}, "run_times": {"this_property": ["Our DFT code, r²SCAN+rVV10 single point with Bader charges (14 atoms, 72 k-points): 23 s on 16 vCPUs (Intel Xeon)."]}}